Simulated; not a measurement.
{"formula": "CaCu4Ga", "space_group": "Cmmm", "property": "Bader charges", "method": {"name": "r²SCAN, with Bader's analysis of the density", "program": "our DFT code", "known_error": "In our tests on over 100 crystals, our DFT code's and VASP's mean charges of an element differed by 0.01 e in the median, and by about 0.3 e at most, in perchlorates, where our DFT code's match a calculation with all the electrons."}, "notes": ["A Bader charge is not an oxidation state: in a salt it's usually smaller, and in an alloy it also counts how the atoms share the space.", "Our own script averages the atoms' charges, and gives any maximum of the density on a bond between two like atoms of a non-metal or metalloid to those atoms.", "Electrons between the atoms, as in an electride, count as an atom's unless the density has a maximum there."], "structure": {"cell": {"a": 5.139, "b": 8.793, "c": 4.052}, "sites": [["Ca", "2a", 0, 0, 0], ["Cu", "4f", 0.25, 0.25, 0.5], ["Cu", "4i", 0, 0.3333, 0], ["Ga", "2c", 0.5, 0, 0.5]], "relaxed_in": "r²SCAN", "starting_structure": "a guess, made by putting other elements into another crystal's structure, and relaxing or resizing it with learned potentials"}, "values": {"mean_charges_e": {"Ca": 1.39, "Cu": -0.31, "Ga": -0.14}, "mean_basin_volumes_Å3": {"Ca": 13.2, "Cu": 15.3, "Ga": 17.3}}, "ground_state": {"method": "r²SCAN", "program": "our DFT code", "energy_above_hull_meV_per_atom": 0, "magnetic_order": "none"}, "run_times": {"this_property": ["Our DFT code, r²SCAN single point with Bader charges (6 atoms, 1,000 k-points): 35 s on 4 vCPUs (AMD EPYC)."]}}